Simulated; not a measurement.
{"formula": "W5Sb4", "space_group": "I4/m", "property": "plasma frequency and Fermi velocity", "method": {"name": "r²SCAN", "program": "The DFT code and BoltzTraP2 26.3.1", "known_error": "In our tests on 28 metals, its plasma frequencies missed the measured ones by 13% in the median and were mostly too high, most of all in the magnets Fe and FeSn, at 1.7 and 2.6 times the measured."}, "notes": ["BoltzTraP2 interpolated the bands from 527 irreducible k-points. The sums over the Fermi surface are at 300 K, without spin–orbit coupling. The plasma frequency is Drude's, unscreened. All electrons are taken to have one mean free path λ, which isn't calculated. Correlations that make electrons heavier are left out."], "caution": "The crystal's structure or ground state is in some doubt; see the notes after the results.", "structure": {"cell": {"a": 10.124, "c": 3.504}, "sites": [["W", "2a", 0, 0, 0], ["W", "8h", 0.3123, 0.3898, 0], ["Sb", "8h", 0.0644, 0.292, 0]], "relaxed_in": "r²SCAN", "starting_structure": "a guess, made by putting other elements into a known structure and scaling its cell"}, "values": {"plasma_frequency_eV": 3.09, "rms_fermi_velocity_1e5_m_per_s": 3.75, "resistivity_times_mean_free_path_1e-16_ohm_m2": 20.3, "lowest_plasma_frequency_eV": 2.69, "highest_plasma_frequency_eV": 3.77, "resistivity_times_mean_free_path_along_best_axis_1e-16_ohm_m2": 13.5, "resistivity_times_mean_free_path_along_worst_axis_1e-16_ohm_m2": 27.1}, "ground_state": {"method": "r²SCAN", "program": "dft", "energy_above_hull_meV_per_atom": 382, "magnetic_order": "none"}, "notes_on_the_results": {"notes": ["The plasma frequency is 2.69 eV in the ab plane and 3.77 along c, with a root mean square of 3.09. On their own k-mesh, these sums have 0.52 states per eV and atom at the Fermi level.", "The resistivity times λ is 27.1 × 10⁻¹⁶ Ω m² in the ab plane and 13.5 along c, with a harmonic mean of 20.3.", "The remaining notes are on the crystal's structure and ground state.", "Started from a learned potential's guess instead, DFT relaxes the crystal into another form, with space group I4/m and 21.52 Å³ per atom, which is 45 meV per atom lower, and which the energy above the hull doesn't count."]}, "run_times": {"this_property": ["r²SCAN single point with band energies, 5 runs (9 atoms, 324 k-points): from 7 s (bands at 96 k-points) to 27 s (bands at 320 k-points) on 16 vCPUs (Intel Xeon), summing to 94 s.", "BoltzTraP2, band interpolation and Boltzmann transport, 3 runs (9 atoms, 6 bands): from 2 s (96 irreducible k-points) to 4 s (527 irreducible k-points) on 4 vCPUs (AMD EPYC), summing to 9 s.", "Together these used 26 vCPU-minutes."]}}